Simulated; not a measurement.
{"series": "Pairs of a vacancy of Ca with a defect on a site of F in fluorite-type CaF2, at the charge -2", "what_changes": "the partner", "about": "These values are gathered from the members' own records, and the series may have further members that aren't given here. A pair of members is compared in the methods that have both. The methods disagree on it if two put it in opposite orders, each by more than any stated margin, and it's otherwise too close to tell if one is within that margin. Signs are counted likewise. A percentage is null where the mean size is within the margin. Agreement between methods doesn't show that they're right.", "quantities": [{"quantity": "the relaxation volume with the Fermi level tied to the valence band's edge, in Å³", "methods_and_checks": ["Plane-wave PAW DFT, from supercells' stresses, with each method on its own lattice. Against measurements, and as a share of their mean size, HSE06 missed the volumes of 12 dopants in Si, Ge, GaAs and diamond by 20% on average, the pressure shifts of 16 levels in Si, Ge, GaAs and InP by 19%, and the traceless dipoles of 6 defects in Si and diamond by 26%, with every clear sign right. Most of those levels' shifts are largely the band's own. No other host was checked, and so no oxide or nitride."], "members": [{"member": "O on a site of F", "HSE06": 20.8, "DD-r²SCAN": 19.5, "r²SCAN": 18.6}, {"member": "a vacancy of F", "note": "This volume probably depends on the supercell.", "HSE06": 19.1, "DD-r²SCAN": 18.0, "r²SCAN": 17.1}], "agreement": {"margin": 0.7, "all methods": {"on_each_member's_sign": {"agree": 2, "disagree": 0}, "on_each_pair's_order": {"agree": 1, "disagree": 0}}, "DD-r²SCAN against HSE06": {"on_each_member's_sign": {"agree": 2, "disagree": 0}, "on_each_pair's_order": {"agree": 1, "disagree": 0}, "mean_difference": -1.2, "mean_absolute_difference_as_percent_of_the_mean_size": 6.0, "mean_absolute_difference_in_changes_between_members_as_percent_of_their_mean_size": 11.8}, "r²SCAN against HSE06": {"on_each_member's_sign": {"agree": 2, "disagree": 0}, "on_each_pair's_order": {"agree": 1, "disagree": 0}, "mean_difference": -2.1, "mean_absolute_difference_as_percent_of_the_mean_size": 10.5, "mean_absolute_difference_in_changes_between_members_as_percent_of_their_mean_size": 11.8}}}]}